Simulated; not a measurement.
{"material": "I4/mcm W₂B(101) on C2/m In₂Si₂O₇(010)", "family": "metals on semiconductors and insulators", "design": {"substrate": "In2Si2O7", "film": "W2B", "fit": 1}, "method": "One abrupt interface between two stoichiometric slabs in vacuum, at 0 K, with the film strained to the substrate. Indices are on the axes of each space group's standard setting. Each crystal was relaxed beforehand in r²SCAN+rVV10 in VASP. The learned potential PET-MAD ranked its faces and endings, and with D3 chose the arrangement, and but for magnetic metals and some other magnets set the film's thinning and inner displacements and each slab's far face, which DFT holds as they are. r²SCAN+rVV10 in our DFT code (PAW, 480 eV, dipole correction) relaxed up to 6 Å on each side of the interface, and the same atoms of each slab alone, for up to three pairs of endings. The values are those of the pair with the highest work of separation less the cost of its two cuts, which is the potential's less what the bare slabs gain in DFT. Band edges are those of the unstrained bulk crystals in HSE06, plus any spin–orbit shift from r²SCAN in VASP, lined up by the atoms' potentials in each slab's middle, and followed to the interface along any field there.", "check_against_measurements": {"summary": "The barriers were compared with published measurements on 249 pairs, whatever face was measured and with a pair's two barriers related by its measured gap, and were 0.45 eV off for electrons and 0.53 for holes (root mean square), with the largest misses on wide gaps. Their differences between two substrates under one metal beat predicting none, though for electrons only narrowly without the gaps of over 5 eV, but those between two metals on one substrate didn't: they were 0.44 eV off against 0.38, though 70% of those measured at 0.2 eV or more had the right sign. The works were compared with those of 62 pairs, mostly from liquid drops on ceramics or glass and then raised by 28% (the median by which the solid metals' calculated surface energies exceed their liquids' measured surface tensions), and were 0.76 J/m² too high on average, most of all on nitrides, SiC and diamond, and their differences were worse than predicting none (1.04 against 0.54 J/m²). The dipole is unchecked. Where two metals' barriers were calculated to differ by 0.65 eV or more, the measured difference was typically a third of that, so a ranking of metals is the calculation's, and may not hold in real contacts. The 25 electron barriers that were calculated at 0.6 eV or less, with 1.5 eV or more for holes, were 0.5 eV too low on average. About a fifth of the library was added after this comparison: most of its magnets, ordered alloys and semimetals, every crystal of over 24 atoms, and those with Pr, Nd or a noble gas. Eleven electron barriers with those metals, seven of them Cr's, were then 0.77 eV off, or 0.43 without Cr on BN, which was 2.2 eV too low. Three more were stopped unfinished.", "properties": {"electron barrier": {"bar": "missed, with an error in a change of substrate of 0.63 eV, against a bar of 0.40 and 1.31 for predicting no change", "least_change_taken_as_resolved": "0.65 eV"}, "hole barrier": {"bar": "missed, with an error in a change of substrate of 0.80 eV, against a bar of 0.40 and 1.71 for predicting no change", "least_change_taken_as_resolved": "0.8 eV"}}, "failed": {"a barrier's change between two metals on one substrate": "an error of 0.44 eV, against a bar of 0.40 and 0.38 for predicting no change", "work of separation": "an error in a change of 1.04 J/m², against a bar of 0.45 and 0.54 for predicting no change"}}, "known_limit": "Against measurements of liquid metals on crystals with a gap, this method's works of separation did worse than predicting no change. They are those of ideal, clean faces, and can be many times the measured ones, above all on diamond, SiC and nitrides.", "warnings": ["Nothing tests how far the two crystals would react in time, or whether this interface could be grown. Other faces, endings or oxygen contents can give very different values."], "substrate": {"formula": "In2Si2O7", "space_group": "C2/m", "lattice_lengths_A": [6.643, 8.621, 4.704], "face": "(010)", "cells_in_the_ending": 1, "outer_planes_before_relaxing": "In, O₂ at 0.3 Å, Si₂O₃ at 1.7 Å", "on_the_relaxed_bare_face": "each element's outermost atom lies at a depth of 0.0 Å for O, 0.1 Å for In and 1.4 Å for Si", "hse06_gap_eV": 4.78, "r2scan_rvv10_gap_without_spin_orbit_coupling_eV": 3.6, "spin_orbit_coupling_included": true, "bare_ionisation_energy_eV": 7.86, "bare_electron_affinity_eV": 3.08}, "film": {"formula": "W2B", "space_group": "I4/mcm", "lattice_lengths_A": [5.542, 5.542, 4.753], "face": "(101)", "cells_in_the_ending": 1, "outer_planes_before_relaxing": "WB, W at 0.6 Å, WB at 1.9 Å, W at 2.4 Å", "on_the_relaxed_bare_face": "each element's outermost atom lies at a depth of 0.0 Å for W and 0.0 Å for B", "note": "The lattice lengths are the unstrained crystal's, and the bare levels the strained film's.", "bare_work_function_eV": 4.37}, "fit": "3 cells of W₂B(101) on 2 of In₂Si₂O₇(010), with [10-1] along [101], in 61.0 Å² and 173 atoms; the film is strained by +3.9% and −3.4% in the plane and +0.1% along its normal", "values": {"electron_barrier_eV": 1.09, "hole_barrier_eV": 3.69, "work_of_separation_J_per_m2": 2.85, "shortest_distance_across_A": 1.92, "interface_dipole_eV": 0.2}, "standard_errors": {}, "definitions": {"electron_barrier_eV": "The substrate's conduction edge less the Fermi level.", "hole_barrier_eV": "The Fermi level less the substrate's valence edge.", "work_of_separation_J_per_m2": "The energy to part the interface into two relaxed slabs, with the film still strained.", "shortest_distance_across_A": "The shortest distance between an atom of the substrate and one of the film.", "interface_dipole_eV": "How far joining raises the film's levels against the substrate's, from where a common vacuum level puts them."}, "search": ["the learned potential PET-MAD, with D3's dispersion, relaxed 32 placings, and has a work of separation of 2.74 J/m² for this one", "In₂Si₂O₇ ends, before relaxing and in one cell of its face, in In, O₂ at 0.3 Å, Si₂O₃ at 1.7 Å", "W₂B ends, before relaxing and in one cell of its face, in WB, W at 0.6 Å, WB at 1.9 Å, W at 2.4 Å"], "other_endings": [], "bonding": "shortest distance across 1.92 Å (W–O, the film's atom first); contacts within 1.17 times their covalent radii and 0.7 Å of both atoms' shortest: W–O 6.6 per nm² at 1.92–2.13 Å, B–In 3.3 per nm² at 2.61–2.64 Å, W–In 4.9 per nm² at 2.66–3.23 Å", "structure": {"cell_A": [[3.236, 6.479, 0.0], [-6.173, 6.479, 0.0], [0.0, 0.0, 48.0]], "symbols": "In O O Si Si O O O O O In In O O Si Si O O O O O In In O O Si Si O O O O O In In O O Si Si O O O O O In In O O Si Si O O O O O In In O O Si Si O O O O O In In O O Si Si O O O O O In In O O Si Si O O O O O In In O O Si Si O O O O O In In O O Si Si O O O O O In W B W W B W W B W W B W W B W W B W W B W W B W W B W W B W W B W W B W W B W W B W W B W W B W W B W W B W W B W W B W W B W", "substrate_atoms": 110, "positions_from_the_learned_potential_A": [[-0.74, 3.24, 7.56], [0.71, 1.8, 7.45], [-3.65, 11.16, 7.44], [1.68, 5.08, 8.79], [-4.62, 7.88, 8.79], [-3.82, 6.48, 8.55], [0.44, 4.04, 9.07], [-3.38, 8.92, 9.07], [-3.57, 11.54, 10.15], [0.63, 1.42, 10.15], [-0.74, 3.24, 10.65], [-1.47, 6.48, 11.56], [-0.07, 4.77, 11.92], [-2.87, 8.19, 11.91], [-3.81, 8.29, 13.24], [0.87, 4.67, 13.24], [1.62, 3.24, 13.24], [-5.0, 7.19, 13.24], [2.07, 5.77, 13.24], [-2.89, 8.19, 14.59], [-0.05, 4.76, 14.59], [-1.47, 6.48, 14.9], [-0.73, 3.24, 15.89], [0.68, 1.52, 16.21], [-3.62, 11.43, 16.21], [1.63, 5.05, 17.55], [-4.57, 7.91, 17.55], [-3.82, 6.48, 17.55], [0.43, 3.95, 17.55], [-3.37, 9.01, 17.55], [-3.62, 11.43, 18.9], [0.68, 1.52, 18.9], [-0.73, 3.24, 19.21], [-1.47, 6.48, 20.2], [-0.05, 4.76, 20.52], [-2.89, 8.19, 20.52], [-3.81, 8.29, 21.86], [0.87, 4.67, 21.86], [1.62, 3.24, 21.86], [-5.0, 7.19, 21.86], [2.07, 5.77, 21.86], [-2.9, 8.21, 23.21], [-0.0, 4.77, 23.23], [-1.49, 6.47, 23.55], [-2.21, 9.79, 24.43], [-5.4, 7.88, 24.88], [2.46, 5.08, 24.95], [1.34, 5.11, 26.13], [-4.23, 7.78, 26.0], [0.33, 6.36, 25.98], [0.39, 3.8, 26.23], [-3.35, 9.13, 26.09], [2.02, 5.24, 27.62], [-4.76, 7.28, 27.46], [-2.35, 10.19, 27.64], [-2.21, 9.72, 7.56], [-0.76, 8.28, 7.45], [-2.18, 4.68, 7.44], [-3.03, 5.08, 8.79], [0.09, 7.88, 8.79], [0.88, 6.48, 8.55], [-1.02, 10.52, 9.07], [-1.92, 2.44, 9.07], [-2.1, 5.06, 10.15], [-0.84, 7.9, 10.15], [-2.2, 9.72, 10.65], [3.23, 6.48, 11.56], [-1.54, 11.24, 11.92], [-1.4, 1.71, 11.91], [0.89, 8.29, 13.24], [-3.83, 4.67, 13.24], [-3.09, 3.24, 13.24], [-0.3, 7.19, 13.24], [-2.64, 5.77, 13.24], [-1.42, 1.72, 14.59], [-1.52, 11.24, 14.59], [-0.0, 0.0, 14.9], [-2.2, 9.72, 15.89], [-0.78, 8.0, 16.21], [-2.15, 4.96, 16.21], [-3.08, 5.05, 17.55], [0.14, 7.91, 17.55], [0.88, 6.48, 17.55], [-1.03, 10.43, 17.55], [-1.9, 2.53, 17.55], [-2.15, 4.96, 18.9], [-0.78, 8.0, 18.9], [-2.2, 9.72, 19.21], [-0.0, 0.0, 20.2], [-1.52, 11.24, 20.52], [-1.42, 1.72, 20.52], [0.89, 8.29, 21.86], [-3.83, 4.67, 21.86], [-3.09, 3.24, 21.86], [-0.3, 7.19, 21.86], [-2.64, 5.77, 21.86], [-1.4, 1.68, 23.21], [-1.53, 11.29, 23.21], [3.21, 6.47, 23.5], [-0.62, 3.15, 24.47], [-0.79, 8.21, 24.74], [-2.03, 4.71, 24.78], [-2.91, 5.1, 26.08], [0.1, 7.95, 26.06], [-3.13, 6.65, 25.63], [-1.12, 10.82, 26.09], [-1.73, 2.26, 26.09], [-2.19, 4.96, 27.55], [-0.62, 8.42, 27.45], [-0.83, 3.02, 27.89], [-0.32, 2.44, 40.56], [0.66, 8.27, 40.48], [-2.56, 4.09, 40.14], [-1.12, 8.95, 39.02], [-0.02, 6.92, 38.57], [-1.43, 2.01, 38.35], [-2.57, 4.0, 37.11], [-0.73, 5.57, 36.86], [-0.65, 7.86, 36.54], [-1.5, 1.93, 35.32], [-1.41, 4.22, 35.03], [-0.56, 10.09, 34.75], [-0.71, 7.78, 33.51], [-2.11, 2.87, 33.21], [-2.04, 5.16, 32.92], [-0.61, 10.01, 31.72], [0.45, 7.99, 31.48], [-0.99, 3.18, 31.08], [-2.17, 5.11, 29.65], [-0.15, 6.56, 29.78], [-0.19, 8.73, 29.33], [-1.3, 6.76, 40.56], [-3.56, 6.11, 40.48], [-3.54, 8.41, 40.14], [-5.33, 6.79, 39.02], [-4.23, 4.76, 38.57], [-2.41, 6.33, 38.35], [-3.55, 8.32, 37.11], [-1.71, 9.89, 36.86], [-4.87, 5.7, 36.54], [-2.48, 6.25, 35.32], [-2.39, 8.54, 35.03], [-4.77, 7.93, 34.75], [-4.9, 5.62, 33.51], [-3.05, 7.22, 33.27], [-2.99, 9.5, 32.93], [-4.82, 7.84, 31.8], [-3.77, 5.77, 31.32], [-1.91, 7.31, 31.07], [-3.09, 9.37, 30.07], [-4.4, 4.63, 29.8], [-4.45, 6.91, 29.32], [-2.28, 11.08, 40.56], [1.64, 3.95, 40.48], [1.65, 6.25, 40.14], [-0.14, 4.63, 39.02], [0.96, 2.6, 38.57], [-3.39, 10.65, 38.35], [1.65, 6.16, 37.11], [0.25, 1.25, 36.86], [0.32, 3.54, 36.54], [-3.46, 10.57, 35.32], [2.8, 6.38, 35.03], [0.42, 5.77, 34.75], [0.26, 3.46, 33.5], [2.14, 5.06, 33.27], [2.2, 7.33, 32.93], [0.38, 5.67, 31.79], [1.37, 3.62, 31.42], [-2.91, 11.77, 31.13], [2.08, 7.36, 29.95], [0.84, 2.49, 29.87], [1.11, 4.73, 29.38]], "relaxed_positions_A": [[-0.74, 3.24, 7.56], [0.71, 1.8, 7.45], [-3.65, 11.16, 7.44], [1.68, 5.08, 8.79], [-4.62, 7.88, 8.79], [-3.82, 6.48, 8.55], [0.44, 4.04, 9.07], [-3.38, 8.92, 9.07], [-3.57, 11.54, 10.15], [0.63, 1.42, 10.15], [-0.74, 3.24, 10.65], [-1.47, 6.48, 11.56], [-0.07, 4.77, 11.92], [-2.87, 8.19, 11.91], [-3.81, 8.29, 13.24], [0.87, 4.67, 13.24], [1.62, 3.24, 13.24], [-5.0, 7.19, 13.24], [2.07, 5.77, 13.24], [-2.89, 8.19, 14.59], [-0.05, 4.76, 14.59], [-1.47, 6.48, 14.9], [-0.73, 3.24, 15.89], [0.68, 1.52, 16.21], [-3.62, 11.43, 16.21], [1.63, 5.05, 17.55], [-4.57, 7.91, 17.55], [-3.82, 6.48, 17.55], [0.43, 3.95, 17.55], [-3.37, 9.01, 17.55], [-3.62, 11.43, 18.9], [0.68, 1.52, 18.9], [-0.73, 3.24, 19.21], [-1.47, 6.48, 20.2], [-0.05, 4.76, 20.52], [-2.89, 8.19, 20.52], [-3.81, 8.29, 21.86], [0.87, 4.67, 21.86], [1.62, 3.24, 21.86], [-5.0, 7.19, 21.86], [2.07, 5.77, 21.86], [-2.88, 8.22, 23.19], [-0.01, 4.76, 23.22], [-1.49, 6.46, 23.58], [-2.19, 9.79, 24.44], [-5.36, 7.87, 24.87], [2.42, 5.09, 24.95], [1.31, 5.12, 26.14], [-4.18, 7.77, 25.97], [0.25, 6.33, 25.95], [0.39, 3.78, 26.25], [-3.33, 9.14, 26.08], [2.01, 5.27, 27.62], [-4.66, 7.21, 27.43], [-2.34, 10.21, 27.64], [-2.21, 9.72, 7.56], [-0.76, 8.28, 7.45], [-2.18, 4.68, 7.44], [-3.03, 5.08, 8.79], [0.09, 7.88, 8.79], [0.88, 6.48, 8.55], [-1.02, 10.52, 9.07], [-1.92, 2.44, 9.07], [-2.1, 5.06, 10.15], [-0.84, 7.9, 10.15], [-2.2, 9.72, 10.65], [3.23, 6.48, 11.56], [-1.54, 11.24, 11.92], [-1.4, 1.71, 11.91], [0.89, 8.29, 13.24], [-3.83, 4.67, 13.24], [-3.09, 3.24, 13.24], [-0.3, 7.19, 13.24], [-2.64, 5.77, 13.24], [-1.42, 1.72, 14.59], [-1.52, 11.24, 14.59], [0.0, 0.0, 14.9], [-2.2, 9.72, 15.89], [-0.78, 8.0, 16.21], [-2.15, 4.96, 16.21], [-3.08, 5.05, 17.55], [0.14, 7.91, 17.55], [0.88, 6.48, 17.55], [-1.03, 10.43, 17.55], [-1.9, 2.53, 17.55], [-2.15, 4.96, 18.9], [-0.78, 8.0, 18.9], [-2.2, 9.72, 19.21], [0.0, 0.0, 20.2], [-1.52, 11.24, 20.52], [-1.42, 1.72, 20.52], [0.89, 8.29, 21.86], [-3.83, 4.67, 21.86], [-3.09, 3.24, 21.86], [-0.3, 7.19, 21.86], [-2.64, 5.77, 21.86], [-1.38, 1.69, 23.18], [-1.54, 11.29, 23.19], [3.21, 6.47, 23.53], [-0.61, 3.14, 24.48], [-0.77, 8.22, 24.71], [-2.06, 4.65, 24.75], [-2.89, 5.1, 26.07], [0.09, 7.94, 26.05], [-3.07, 6.65, 25.54], [-1.13, 10.88, 26.08], [-1.7, 2.17, 26.04], [-2.15, 4.98, 27.51], [-0.64, 8.46, 27.42], [-0.83, 2.89, 27.88], [-0.28, 2.45, 40.55], [0.7, 8.29, 40.48], [-2.53, 4.11, 40.14], [-1.08, 8.96, 39.02], [0.02, 6.94, 38.56], [-1.39, 2.03, 38.34], [-2.53, 4.02, 37.1], [-0.69, 5.58, 36.85], [-0.62, 7.88, 36.53], [-1.46, 1.95, 35.32], [-1.37, 4.24, 35.03], [-0.52, 10.11, 34.75], [-0.69, 7.79, 33.49], [-2.08, 2.89, 33.23], [-2.02, 5.17, 32.9], [-0.59, 10.0, 31.72], [0.42, 7.96, 31.4], [-0.97, 3.17, 31.09], [-2.16, 5.08, 29.64], [-0.09, 6.63, 29.8], [-0.15, 8.81, 29.33], [-1.26, 6.77, 40.55], [-3.52, 6.13, 40.48], [-3.5, 8.43, 40.14], [-5.29, 6.8, 39.02], [-4.19, 4.78, 38.56], [-2.37, 6.35, 38.34], [-3.51, 8.34, 37.1], [-1.67, 9.9, 36.85], [-4.83, 5.72, 36.53], [-2.44, 6.27, 35.32], [-2.35, 8.56, 35.03], [-4.74, 7.95, 34.75], [-4.9, 5.64, 33.51], [-3.04, 7.22, 33.26], [-2.96, 9.49, 32.91], [-4.8, 7.84, 31.78], [-3.75, 5.76, 31.31], [-1.92, 7.3, 31.05], [-3.05, 9.38, 30.06], [-4.37, 4.61, 29.78], [-4.41, 6.9, 29.31], [-2.24, 11.09, 40.55], [1.67, 3.97, 40.48], [1.69, 6.27, 40.14], [-0.1, 4.64, 39.02], [1.0, 2.62, 38.56], [-3.35, 10.67, 38.34], [1.69, 6.18, 37.1], [0.28, 1.26, 36.85], [0.36, 3.56, 36.53], [-3.42, 10.59, 35.32], [2.84, 6.4, 35.03], [0.46, 5.79, 34.75], [0.27, 3.46, 33.5], [2.15, 5.04, 33.25], [2.21, 7.33, 32.91], [0.4, 5.67, 31.76], [1.39, 3.61, 31.42], [-2.89, 11.76, 31.12], [2.15, 7.35, 29.95], [0.87, 2.49, 29.86], [1.13, 4.7, 29.39]], "largest_force_eV_per_A": 0.056}, "run_times": ["structure search with the learned potential PET-MAD and D3 (173 atoms): 520 s on 16 vCPUs (Intel Xeon).", "r²SCAN+rVV10 potentials and edges of a bulk crystal in our DFT code (11 atoms): 7 s on 16 vCPUs (AMD EPYC).", "HSE06 band edges of a bulk crystal in our DFT code (11 atoms): 8 s on 16 vCPUs (AMD EPYC).", "r²SCAN+rVV10 relaxation of a slab in our DFT code, 3 runs (63 to 173 atoms): 100 to 1,253 s each on 16 vCPUs (Intel Xeon).", "r²SCAN+rVV10 single point of a slab in our DFT code (173 atoms): 175 s on 60 vCPUs (AMD EPYC).", "r²SCAN+rVV10 single point of a slab in our DFT code, 2 runs (63 to 110 atoms): 53 to 123 s each on 16 vCPUs (Intel Xeon)."]}